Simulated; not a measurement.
{"series": "Wet etching of Si(OH)₂F–OSiH₃ by HF₂⁻", "what_changes": "the number of explicit waters", "about": "These values are gathered from the members' own records, and the series may have further members that aren't given here. A pair of members is compared in the methods that have both. The methods disagree on it if two put it in opposite orders, each by more than any stated margin, and it's otherwise too close to tell if one is within that margin. Signs are counted likewise. A percentage is null where the mean size is within the margin. Agreement between methods doesn't show that they're right.", "quantities": [{"quantity": "the free-energy barrier at 25 °C, in kJ/mol, as the largest rise from the separate reactants, their complex or an intermediate", "methods_and_checks": ["Each cluster is a free molecule, whose name gives the bond that breaks after a dash, or as atoms 1 and 2 of its SMILES, and one step's rate isn't a film's etch rate. The functionals' values are def2-TZVPD single points by PySCF 2.15.1, in SMD water unless another continuum is named, on B3LYP-D4's structures, which a learned potential proposed, and with B3LYP-D4's vibrations. Any CCSD(T) is Psi4 1.11's DLPNO, with MP2's correction to the basis limit and ωB97M-V's solvation. The separate reactants are the cluster alone, and the etchant with its waters, each at 1 mol/L but for water, which is pure. Every method's barrier is along the path whose top is the lowest found by ωB97M-V, though it may start from a minimum beside that path, and every method's highest free energy is on that same path, which needn't be the lowest by the other methods. These calculations missed their check against measurements. ωB97M-V's barriers are 13 kJ/mol (17%) off on average for molecules in water, and order 49 of 53 clearly different pairs rightly, but its differences are about as far off as the measured ones are large. Against films' etch rates it's 27 kJ/mol (30%) off for Si, Ge and their compounds, and 44 (54%) too low for metals' oxides. It orders only 24 of 35 clear pairs of films rightly, and wrongly makes nitride faster than silica in dilute HF, and Ge slower than Si in H₂O₂.", {"for": ["no further water molecules", "1 further water molecule"], "about": "The continuum alone hydrates a small ion too weakly, so with few waters the separate reactants lie too high, by tens of kJ/mol where there are none, and the levels above them are too low. The barrier can still be much higher, with so little water to carry a proton or hydrate the group that leaves."}], "members": [{"member": "no further water molecules", "note": "Associative.", "ωB97M-V": 34.0, "PBE0-D3(BJ)": 41.0, "r²SCAN-D4": 34.7, "LC-ωPBE-D3(BJ)": 38.7, "CCSD(T)": 36.7, "ωB97M-V in C-PCM": 36.6}, {"member": "1 further water molecule", "note": "Associative.", "ωB97M-V": 31.7, "PBE0-D3(BJ)": 36.9, "r²SCAN-D4": 29.6, "LC-ωPBE-D3(BJ)": 40.0, "CCSD(T)": 34.0, "ωB97M-V in C-PCM": 35.0}, {"member": "2 further water molecules", "note": "Associative. Its record lists a doubt.", "ωB97M-V": 38.3, "PBE0-D3(BJ)": 42.6, "r²SCAN-D4": 29.1, "LC-ωPBE-D3(BJ)": 48.1, "CCSD(T)": 43.9, "ωB97M-V in C-PCM": 37.4}, {"member": "4 further water molecules", "note": "Associative.", "ωB97M-V": 36.9, "PBE0-D3(BJ)": 41.5, "r²SCAN-D4": 27.7, "LC-ωPBE-D3(BJ)": 46.3, "ωB97M-V in C-PCM": 35.9}, {"member": "6 further water molecules", "note": "Associative.", "ωB97M-V": 37.1, "PBE0-D3(BJ)": 37.5, "r²SCAN-D4": 29.7, "LC-ωPBE-D3(BJ)": 38.5, "ωB97M-V in C-PCM": 42.9}], "agreement": {"margin": 4.0, "all methods": {"on_each_member's_sign": {"agree": 5, "disagree": 0}, "on_each_pair's_order": {"agree": 0, "disagree": 5, "too_close_to_tell": 5}}, "PBE0-D3(BJ) against ωB97M-V": {"on_each_member's_sign": {"agree": 5, "disagree": 0}, "on_each_pair's_order": {"agree": 2, "disagree": 0, "too_close_to_tell": 8}, "mean_difference": 4.3, "mean_absolute_difference_as_percent_of_the_mean_size": 12.1, "mean_absolute_difference_in_changes_between_members_as_percent_of_their_mean_size": null}, "r²SCAN-D4 against ωB97M-V": {"on_each_member's_sign": {"agree": 5, "disagree": 0}, "on_each_pair's_order": {"agree": 0, "disagree": 1, "too_close_to_tell": 9}, "mean_difference": -5.44, "mean_absolute_difference_as_percent_of_the_mean_size": 16.1, "mean_absolute_difference_in_changes_between_members_as_percent_of_their_mean_size": null}, "LC-ωPBE-D3(BJ) against ωB97M-V": {"on_each_member's_sign": {"agree": 5, "disagree": 0}, "on_each_pair's_order": {"agree": 3, "disagree": 0, "too_close_to_tell": 7}, "mean_difference": 6.72, "mean_absolute_difference_as_percent_of_the_mean_size": 18.9, "mean_absolute_difference_in_changes_between_members_as_percent_of_their_mean_size": null}, "ωB97M-V in C-PCM against ωB97M-V": {"on_each_member's_sign": {"agree": 5, "disagree": 0}, "on_each_pair's_order": {"agree": 1, "disagree": 0, "too_close_to_tell": 9}, "mean_difference": 1.96, "mean_absolute_difference_as_percent_of_the_mean_size": 7.6, "mean_absolute_difference_in_changes_between_members_as_percent_of_their_mean_size": null}, "CCSD(T) against ωB97M-V": {"on_each_member's_sign": {"agree": 3, "disagree": 0}, "on_each_pair's_order": {"agree": 2, "disagree": 0, "too_close_to_tell": 1}, "mean_difference": 3.53, "mean_absolute_difference_as_percent_of_the_mean_size": 10.2, "mean_absolute_difference_in_changes_between_members_as_percent_of_their_mean_size": 50.0}}}, {"quantity": "the path's highest free energy above the separate reactants at 25 °C, in kJ/mol", "methods_and_checks": ["Each cluster is a free molecule, whose name gives the bond that breaks after a dash, or as atoms 1 and 2 of its SMILES, and one step's rate isn't a film's etch rate. The functionals' values are def2-TZVPD single points by PySCF 2.15.1, in SMD water unless another continuum is named, on B3LYP-D4's structures, which a learned potential proposed, and with B3LYP-D4's vibrations. Any CCSD(T) is Psi4 1.11's DLPNO, with MP2's correction to the basis limit and ωB97M-V's solvation. The separate reactants are the cluster alone, and the etchant with its waters, each at 1 mol/L but for water, which is pure. Every method's barrier is along the path whose top is the lowest found by ωB97M-V, though it may start from a minimum beside that path, and every method's highest free energy is on that same path, which needn't be the lowest by the other methods. These calculations missed their check against measurements. ωB97M-V's barriers are 13 kJ/mol (17%) off on average for molecules in water, and order 49 of 53 clearly different pairs rightly, but its differences are about as far off as the measured ones are large. Against films' etch rates it's 27 kJ/mol (30%) off for Si, Ge and their compounds, and 44 (54%) too low for metals' oxides. It orders only 24 of 35 clear pairs of films rightly, and wrongly makes nitride faster than silica in dilute HF, and Ge slower than Si in H₂O₂.", {"for": ["no further water molecules", "1 further water molecule"], "about": "The continuum alone hydrates a small ion too weakly, so with few waters the separate reactants lie too high, by tens of kJ/mol where there are none, and the levels above them are too low. The barrier can still be much higher, with so little water to carry a proton or hydrate the group that leaves."}], "members": [{"member": "no further water molecules", "ωB97M-V": 23.4, "PBE0-D3(BJ)": 28.1, "r²SCAN-D4": 15.6, "LC-ωPBE-D3(BJ)": 33.2, "CCSD(T)": 25.0, "ωB97M-V in C-PCM": 25.6}, {"member": "1 further water molecule", "ωB97M-V": 31.7, "PBE0-D3(BJ)": 36.8, "r²SCAN-D4": 25.5, "LC-ωPBE-D3(BJ)": 40.0, "CCSD(T)": 34.0, "ωB97M-V in C-PCM": 35.0}, {"member": "2 further water molecules", "ωB97M-V": 38.3, "PBE0-D3(BJ)": 42.6, "r²SCAN-D4": 29.1, "LC-ωPBE-D3(BJ)": 48.1, "CCSD(T)": 43.9, "ωB97M-V in C-PCM": 37.4}, {"member": "4 further water molecules", "ωB97M-V": 36.9, "PBE0-D3(BJ)": 41.5, "r²SCAN-D4": 27.7, "LC-ωPBE-D3(BJ)": 46.3, "ωB97M-V in C-PCM": 35.9}, {"member": "6 further water molecules", "ωB97M-V": 37.1, "PBE0-D3(BJ)": 37.5, "r²SCAN-D4": 29.7, "LC-ωPBE-D3(BJ)": 38.5, "ωB97M-V in C-PCM": 42.9}], "agreement": {"margin": 4.0, "all methods": {"on_each_member's_sign": {"agree": 5, "disagree": 0}, "on_each_pair's_order": {"agree": 4, "disagree": 2, "too_close_to_tell": 4}}, "PBE0-D3(BJ) against ωB97M-V": {"on_each_member's_sign": {"agree": 5, "disagree": 0}, "on_each_pair's_order": {"agree": 6, "disagree": 0, "too_close_to_tell": 4}, "mean_difference": 3.82, "mean_absolute_difference_as_percent_of_the_mean_size": 11.4, "mean_absolute_difference_in_changes_between_members_as_percent_of_their_mean_size": 27.8}, "r²SCAN-D4 against ωB97M-V": {"on_each_member's_sign": {"agree": 5, "disagree": 0}, "on_each_pair's_order": {"agree": 5, "disagree": 0, "too_close_to_tell": 5}, "mean_difference": -7.96, "mean_absolute_difference_as_percent_of_the_mean_size": 23.8, "mean_absolute_difference_in_changes_between_members_as_percent_of_their_mean_size": 22.2}, "LC-ωPBE-D3(BJ) against ωB97M-V": {"on_each_member's_sign": {"agree": 5, "disagree": 0}, "on_each_pair's_order": {"agree": 6, "disagree": 0, "too_close_to_tell": 4}, "mean_difference": 7.74, "mean_absolute_difference_as_percent_of_the_mean_size": 23.1, "mean_absolute_difference_in_changes_between_members_as_percent_of_their_mean_size": 52.0}, "ωB97M-V in C-PCM against ωB97M-V": {"on_each_member's_sign": {"agree": 5, "disagree": 0}, "on_each_pair's_order": {"agree": 5, "disagree": 0, "too_close_to_tell": 5}, "mean_difference": 1.88, "mean_absolute_difference_as_percent_of_the_mean_size": 7.9, "mean_absolute_difference_in_changes_between_members_as_percent_of_their_mean_size": 50.6}, "CCSD(T) against ωB97M-V": {"on_each_member's_sign": {"agree": 3, "disagree": 0}, "on_each_pair's_order": {"agree": 3, "disagree": 0}, "mean_difference": 3.17, "mean_absolute_difference_as_percent_of_the_mean_size": 10.2, "mean_absolute_difference_in_changes_between_members_as_percent_of_their_mean_size": 26.8}}}]}